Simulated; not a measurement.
{"series": "Reactions with HCl in the gas: protolysis, by its H–Cl, at a precursor's H", "what_changes": "the precursor, which may be a fragment of one or the product of its earlier exchanges, and may never have been made", "about": "These values are gathered from the members' own records, and the series may have further members that aren't given here. A pair of members is compared in the methods that have both. The methods disagree on it if two put it in opposite orders, each by more than any stated margin, and it's otherwise too close to tell if one is within that margin. Signs are counted likewise. A percentage is null where the mean size is within the margin. Agreement between methods doesn't show that they're right.", "quantities": [{"quantity": "the reaction's enthalpy at 298 K, in kJ/mol", "methods_and_checks": ["Single points in def2-TZVPD in PySCF, on ωB97X-D3(BJ) structures (or in a few cases ωB97X-V's) that the learned potential OrbMol-v2 proposed, with harmonic thermal terms. Each is one reaction of free molecules in the gas, which was listed by rule, and the pair may react faster in another way. Against measurements on small molecules, ωB97M-V missed three of our five marks. Its reaction enthalpies are off by 7 kJ/mol on average (8%) in 27 cases with no transition metal, which passed, and by 20 (24%) in 14 with one, which missed. Its 16 rates of abstraction are off threefold on average, which passed. Its 12 other rates are off twentyfold, and their changes between like cases by 106%, which missed. The worst are its only two of transition metals: Ti(NMe2)4 with NH3 is ten million times too slow, for no known reason, and Fe(CO)4 with H2, which changes spin, 20,000 times too fast. Its 20 activation energies are off by 7 kJ/mol (42%), which missed. In that order CCSD(T), which lacks that Ti case, is off by 6%, 16%, elevenfold, eightfold and 21%. Four more cases have no calculated rate. Nearly all the rates are of silanes and germanes, and none is of Mo, W, Ru, Rh or Ir, nor of an exchange between centres, a silylation, an addition to an oxo or a transfer of O."], "members": [{"member": "AlH(CH3)2 + HCl → Al(CH3)2Cl + H2", "ωB97M-V": -160.2, "PW6B95-D3(BJ)": -162.4, "PBE0-D3(BJ)": -159.1, "r²SCAN-D4": -168.1}, {"member": "CoH(PF3)4 + HCl → CoCl(PF3)4 + H2", "ωB97M-V": 6.1, "PW6B95-D3(BJ)": -2.6, "PBE0-D3(BJ)": 11.8, "r²SCAN-D4": 8.8}, {"member": "GeH4 + HCl → GeH3Cl + H2", "ωB97M-V": -53.2, "PW6B95-D3(BJ)": -56.5, "PBE0-D3(BJ)": -52.8, "r²SCAN-D4": -57.1}, {"member": "IrH(CO)4 + HCl → IrCl(CO)4 + H2", "ωB97M-V": 16.9, "PW6B95-D3(BJ)": 12.6, "PBE0-D3(BJ)": 21.5, "r²SCAN-D4": 15.4}, {"member": "IrH(PF3)4 + HCl → IrCl(PF3)4 + H2", "ωB97M-V": 24.2, "PW6B95-D3(BJ)": 16.7, "PBE0-D3(BJ)": 25.6, "r²SCAN-D4": 15.2}, {"member": "MoH2(EtCp)2 + HCl → MoH(EtCp)2Cl + H2 (EtCp is ethylcyclopentadienyl, C7H9)", "ωB97M-V": -53.8, "PW6B95-D3(BJ)": -61.5, "PBE0-D3(BJ)": -51.8, "r²SCAN-D4": -59.5}, {"member": "MoH2Cp2 + HCl → MoHCp2Cl + H2 (Cp is cyclopentadienyl, C5H5)", "ωB97M-V": -48.2, "PW6B95-D3(BJ)": -55.4, "PBE0-D3(BJ)": -46.6, "r²SCAN-D4": -55.1}, {"member": "MoHCp(CO)3 + HCl → MoCpCl(CO)3 + H2 (Cp is cyclopentadienyl, C5H5)", "ωB97M-V": -27.4, "PW6B95-D3(BJ)": -29.7, "PBE0-D3(BJ)": -16.8, "r²SCAN-D4": -24.5}, {"member": "NbH3Cp2 + HCl → NbH2Cp2Cl + H2 (Cp is cyclopentadienyl, C5H5)", "ωB97M-V": -65.7, "PW6B95-D3(BJ)": -72.8, "PBE0-D3(BJ)": -64.9, "r²SCAN-D4": -72.1}, {"member": "RhH(CO)4 + HCl → RhCl(CO)4 + H2", "ωB97M-V": 6.1, "PW6B95-D3(BJ)": 1.6, "PBE0-D3(BJ)": 12.6, "r²SCAN-D4": 8.1}, {"member": "RhH(PF3)4 + HCl → RhCl(PF3)4 + H2", "ωB97M-V": 13.0, "PW6B95-D3(BJ)": 4.4, "PBE0-D3(BJ)": 14.5, "r²SCAN-D4": 4.1}, {"member": "RuH2(PF3)4 + HCl → RuHCl(PF3)4 + H2", "ωB97M-V": -11.8, "PW6B95-D3(BJ)": -19.6, "PBE0-D3(BJ)": -8.0, "r²SCAN-D4": -18.3}, {"member": "SiH(CH3)3 + HCl → SiCl(CH3)3 + H2", "ωB97M-V": -103.6, "PW6B95-D3(BJ)": -103.5, "PBE0-D3(BJ)": -101.6, "r²SCAN-D4": -108.1}, {"member": "SiH(N(CH3)2)3 + HCl → SiCl(N(CH3)2)3 + H2", "ωB97M-V": -108.4, "PW6B95-D3(BJ)": -109.3, "PBE0-D3(BJ)": -105.9, "r²SCAN-D4": -112.2}, {"member": "SiH2Cl2 + HCl → SiHCl3 + H2", "ωB97M-V": -82.5, "PW6B95-D3(BJ)": -83.5, "PBE0-D3(BJ)": -80.9, "r²SCAN-D4": -88.2}, {"member": "SiH2ClN(CH3)2 + HCl → SiHCl2N(CH3)2 + H2", "ωB97M-V": -88.3, "PW6B95-D3(BJ)": -89.3, "PBE0-D3(BJ)": -86.6, "r²SCAN-D4": -93.3}, {"member": "SiH2I2 + HCl → SiHClI2 + H2", "ωB97M-V": -76.4, "PW6B95-D3(BJ)": -78.6, "PBE0-D3(BJ)": -75.2, "r²SCAN-D4": -81.5}, {"member": "SiH3N(CH3)2 + HCl → SiH2ClN(CH3)2 + H2", "ωB97M-V": -102.1, "PW6B95-D3(BJ)": -103.4, "PBE0-D3(BJ)": -100.8, "r²SCAN-D4": -107.3}, {"member": "SiH4 + HCl → SiH3Cl + H2", "ωB97M-V": -74.5, "PW6B95-D3(BJ)": -76.1, "PBE0-D3(BJ)": -73.2, "r²SCAN-D4": -79.0}, {"member": "SiHCl2N(CH3)2 + HCl → SiCl3N(CH3)2 + H2", "ωB97M-V": -81.9, "PW6B95-D3(BJ)": -82.2, "PBE0-D3(BJ)": -79.6, "r²SCAN-D4": -86.5}, {"member": "SiHCl3 + HCl → SiCl4 + H2", "ωB97M-V": -75.8, "PW6B95-D3(BJ)": -76.3, "PBE0-D3(BJ)": -73.8, "r²SCAN-D4": -80.9}, {"member": "SiHClI2 + HCl → SiCl2I2 + H2", "ωB97M-V": -74.5, "PW6B95-D3(BJ)": -75.8, "PBE0-D3(BJ)": -72.5, "r²SCAN-D4": -78.5}, {"member": "TaH2Cp2Cl + HCl → TaHCp2Cl2 + H2 (Cp is cyclopentadienyl, C5H5)", "ωB97M-V": -74.2, "PW6B95-D3(BJ)": -83.1, "PBE0-D3(BJ)": -73.8, "r²SCAN-D4": -81.9}, {"member": "TaH3Cp2 + HCl → TaH2Cp2Cl + H2 (Cp is cyclopentadienyl, C5H5)", "ωB97M-V": -72.8, "PW6B95-D3(BJ)": -78.6, "PBE0-D3(BJ)": -70.6, "r²SCAN-D4": -77.3}, {"member": "TaHCp2Cl2 + HCl → TaCp2Cl3 + H2 (Cp is cyclopentadienyl, C5H5)", "ωB97M-V": -36.4, "PW6B95-D3(BJ)": -47.2, "PBE0-D3(BJ)": -31.7, "r²SCAN-D4": -42.7}, {"member": "WH2Cp2 + HCl → WHCp2Cl + H2 (Cp is cyclopentadienyl, C5H5)", "ωB97M-V": -53.7, "PW6B95-D3(BJ)": -59.5, "PBE0-D3(BJ)": -51.5, "r²SCAN-D4": -58.9}, {"member": "WHCp2Cl + HCl → WCp2Cl2 + H2 (Cp is cyclopentadienyl, C5H5)", "ωB97M-V": -41.8, "PW6B95-D3(BJ)": -47.3, "PBE0-D3(BJ)": -38.2, "r²SCAN-D4": -45.7}], "agreement": {"margin": 4.0, "all methods": {"on_each_member's_sign": {"agree": 25, "disagree": 0, "too_close_to_tell": 2}, "on_each_pair's_order": {"agree": 316, "disagree": 1, "too_close_to_tell": 34}}, "PW6B95-D3(BJ) against ωB97M-V": {"on_each_member's_sign": {"agree": 25, "disagree": 0, "too_close_to_tell": 2}, "on_each_pair's_order": {"agree": 319, "disagree": 0, "too_close_to_tell": 32}, "mean_difference": -4.37, "mean_absolute_difference_as_percent_of_the_mean_size": 7.2, "mean_absolute_difference_in_changes_between_members_as_percent_of_their_mean_size": 7.7}, "PBE0-D3(BJ) against ωB97M-V": {"on_each_member's_sign": {"agree": 27, "disagree": 0}, "on_each_pair's_order": {"agree": 327, "disagree": 0, "too_close_to_tell": 24}, "mean_difference": 2.63, "mean_absolute_difference_as_percent_of_the_mean_size": 4.3, "mean_absolute_difference_in_changes_between_members_as_percent_of_their_mean_size": 4.3}, "r²SCAN-D4 against ωB97M-V": {"on_each_member's_sign": {"agree": 27, "disagree": 0}, "on_each_pair's_order": {"agree": 323, "disagree": 1, "too_close_to_tell": 27}, "mean_difference": -4.6, "mean_absolute_difference_as_percent_of_the_mean_size": 8.5, "mean_absolute_difference_in_changes_between_members_as_percent_of_their_mean_size": 6.4}}}, {"quantity": "the enthalpy of the fastest path's highest saddle over the free reactants at 298 K, in kJ/mol", "methods_and_checks": ["Single points in def2-TZVPD in PySCF, on ωB97X-D3(BJ) structures (or in a few cases ωB97X-V's) that the learned potential OrbMol-v2 proposed, with harmonic thermal terms. Each is one reaction of free molecules in the gas, which was listed by rule, and the pair may react faster in another way. Against measurements on small molecules, ωB97M-V missed three of our five marks. Its reaction enthalpies are off by 7 kJ/mol on average (8%) in 27 cases with no transition metal, which passed, and by 20 (24%) in 14 with one, which missed. Its 16 rates of abstraction are off threefold on average, which passed. Its 12 other rates are off twentyfold, and their changes between like cases by 106%, which missed. The worst are its only two of transition metals: Ti(NMe2)4 with NH3 is ten million times too slow, for no known reason, and Fe(CO)4 with H2, which changes spin, 20,000 times too fast. Its 20 activation energies are off by 7 kJ/mol (42%), which missed. In that order CCSD(T), which lacks that Ti case, is off by 6%, 16%, elevenfold, eightfold and 21%. Four more cases have no calculated rate. Nearly all the rates are of silanes and germanes, and none is of Mo, W, Ru, Rh or Ir, nor of an exchange between centres, a silylation, an addition to an oxo or a transfer of O."], "members": [{"member": "GeH4 + HCl → GeH3Cl + H2", "ωB97M-V": 169.0, "PW6B95-D3(BJ)": 160.7, "PBE0-D3(BJ)": 153.7, "r²SCAN-D4": 151.1}, {"member": "MoH2(EtCp)2 + HCl → MoH(EtCp)2Cl + H2 (EtCp is ethylcyclopentadienyl, C7H9)", "ωB97M-V": 103.5, "PW6B95-D3(BJ)": 92.9, "PBE0-D3(BJ)": 102.7, "r²SCAN-D4": 95.5}, {"member": "MoH2Cp2 + HCl → MoHCp2Cl + H2 (Cp is cyclopentadienyl, C5H5)", "ωB97M-V": 103.4, "PW6B95-D3(BJ)": 93.5, "PBE0-D3(BJ)": 103.4, "r²SCAN-D4": 95.0}, {"member": "MoHCp(CO)3 + HCl → MoCpCl(CO)3 + H2 (Cp is cyclopentadienyl, C5H5)", "ωB97M-V": 141.9, "PW6B95-D3(BJ)": 133.4, "PBE0-D3(BJ)": 142.4, "r²SCAN-D4": 134.2}, {"member": "NbH3Cp2 + HCl → NbH2Cp2Cl + H2 (Cp is cyclopentadienyl, C5H5)", "ωB97M-V": 65.5, "PW6B95-D3(BJ)": 54.9, "PBE0-D3(BJ)": 63.7, "r²SCAN-D4": 59.2}, {"member": "RhH(PF3)4 + HCl → RhCl(PF3)4 + H2", "ωB97M-V": 146.3, "PW6B95-D3(BJ)": 134.4, "PBE0-D3(BJ)": 134.9, "r²SCAN-D4": 123.5}, {"member": "RuH2(PF3)4 + HCl → RuHCl(PF3)4 + H2", "ωB97M-V": 173.5, "PW6B95-D3(BJ)": 149.2, "PBE0-D3(BJ)": 156.9, "r²SCAN-D4": 152.4}, {"member": "SiH(CH3)3 + HCl → SiCl(CH3)3 + H2", "ωB97M-V": 123.5, "PW6B95-D3(BJ)": 118.6, "PBE0-D3(BJ)": 111.5, "r²SCAN-D4": 106.7}, {"member": "SiH(N(CH3)2)3 + HCl → SiCl(N(CH3)2)3 + H2", "ωB97M-V": 107.8, "PW6B95-D3(BJ)": 100.3, "PBE0-D3(BJ)": 98.9, "r²SCAN-D4": 92.9}, {"member": "SiH2Cl2 + HCl → SiHCl3 + H2", "ωB97M-V": 153.4, "PW6B95-D3(BJ)": 145.1, "PBE0-D3(BJ)": 134.7, "r²SCAN-D4": 130.1}, {"member": "SiH2ClN(CH3)2 + HCl → SiHCl2N(CH3)2 + H2", "ωB97M-V": 127.0, "PW6B95-D3(BJ)": 118.3, "PBE0-D3(BJ)": 111.2, "r²SCAN-D4": 106.0}, {"member": "SiH2I2 + HCl → SiHClI2 + H2", "ωB97M-V": 157.6, "PW6B95-D3(BJ)": 146.9, "PBE0-D3(BJ)": 137.6, "r²SCAN-D4": 134.3}, {"member": "SiH3N(CH3)2 + HCl → SiH2ClN(CH3)2 + H2", "ωB97M-V": 111.3, "PW6B95-D3(BJ)": 102.6, "PBE0-D3(BJ)": 94.8, "r²SCAN-D4": 90.2}, {"member": "SiH4 + HCl → SiH3Cl + H2", "ωB97M-V": 155.3, "PW6B95-D3(BJ)": 147.6, "PBE0-D3(BJ)": 138.7, "r²SCAN-D4": 135.2}, {"member": "SiHCl2N(CH3)2 + HCl → SiCl3N(CH3)2 + H2", "ωB97M-V": 150.2, "PW6B95-D3(BJ)": 141.2, "PBE0-D3(BJ)": 134.2, "r²SCAN-D4": 128.4}, {"member": "SiHCl3 + HCl → SiCl4 + H2", "ωB97M-V": 177.0, "PW6B95-D3(BJ)": 168.7, "PBE0-D3(BJ)": 158.5, "r²SCAN-D4": 154.0}, {"member": "SiHClI2 + HCl → SiCl2I2 + H2", "ωB97M-V": 172.3, "PW6B95-D3(BJ)": 162.2, "PBE0-D3(BJ)": 153.7, "r²SCAN-D4": 151.6}, {"member": "TaH2Cp2Cl + HCl → TaHCp2Cl2 + H2 (Cp is cyclopentadienyl, C5H5)", "ωB97M-V": 63.3, "PW6B95-D3(BJ)": 43.4, "PBE0-D3(BJ)": 53.5, "r²SCAN-D4": 44.2}, {"member": "TaH3Cp2 + HCl → TaH2Cp2Cl + H2 (Cp is cyclopentadienyl, C5H5)", "ωB97M-V": 67.4, "PW6B95-D3(BJ)": 57.9, "PBE0-D3(BJ)": 66.9, "r²SCAN-D4": 62.9}, {"member": "TaHCp2Cl2 + HCl → TaCp2Cl3 + H2 (Cp is cyclopentadienyl, C5H5)", "ωB97M-V": 96.5, "PW6B95-D3(BJ)": 73.7, "PBE0-D3(BJ)": 84.4, "r²SCAN-D4": 73.2}, {"member": "WH2Cp2 + HCl → WHCp2Cl + H2 (Cp is cyclopentadienyl, C5H5)", "ωB97M-V": 113.4, "PW6B95-D3(BJ)": 104.5, "PBE0-D3(BJ)": 112.7, "r²SCAN-D4": 105.1}, {"member": "WHCp2Cl + HCl → WCp2Cl2 + H2 (Cp is cyclopentadienyl, C5H5)", "ωB97M-V": 135.9, "PW6B95-D3(BJ)": 126.7, "PBE0-D3(BJ)": 139.4, "r²SCAN-D4": 131.4}], "agreement": {"margin": 4.0, "all methods": {"on_each_member's_sign": {"agree": 22, "disagree": 0}, "on_each_pair's_order": {"agree": 191, "disagree": 11, "too_close_to_tell": 29}}, "PW6B95-D3(BJ) against ωB97M-V": {"on_each_member's_sign": {"agree": 22, "disagree": 0}, "on_each_pair's_order": {"agree": 213, "disagree": 1, "too_close_to_tell": 17}, "mean_difference": -10.8, "mean_absolute_difference_as_percent_of_the_mean_size": 8.5, "mean_absolute_difference_in_changes_between_members_as_percent_of_their_mean_size": 11.1}, "PBE0-D3(BJ) against ωB97M-V": {"on_each_member's_sign": {"agree": 22, "disagree": 0}, "on_each_pair's_order": {"agree": 195, "disagree": 10, "too_close_to_tell": 26}, "mean_difference": -10.3, "mean_absolute_difference_as_percent_of_the_mean_size": 8.3, "mean_absolute_difference_in_changes_between_members_as_percent_of_their_mean_size": 21.6}, "r²SCAN-D4 against ωB97M-V": {"on_each_member's_sign": {"agree": 22, "disagree": 0}, "on_each_pair's_order": {"agree": 198, "disagree": 6, "too_close_to_tell": 27}, "mean_difference": -16.3, "mean_absolute_difference_as_percent_of_the_mean_size": 12.7, "mean_absolute_difference_in_changes_between_members_as_percent_of_their_mean_size": 18.9}}}]}